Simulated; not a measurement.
{"material": "amorphous SiO₂ on Si₀.₅Ge₀.₅(001), slab 3 of 3", "what": "A dielectric film's permittivity, and the inverse capacitance of its ideal interface, calculated in r²SCAN+rVV10", "check_against_measurements": "Neither the interface capacitance nor the permittivity was checked against measurements on such a channel. On six capacitors the same method's interface capacitance failed its check, doing worse than guessing. So it is only this model interface's, and shouldn't be taken for a real device's.", "starting_cell": "A slab has 19 Å of the channel, at r²SCAN's lattice from VASP, under 14 Å of the insulator, in a cell of 62 Å² with vacuum on both sides. Hydrogen closes the channel's back, and one of its deep planes is held. An ordered cell stands in for Si₀.₅Ge₀.₅. The film is one small network of tetrahedra, which stands in for the glass but repeats with the cell. Its own bonds all join a cation to an anion, hydrogen closes its top, and the interface is abrupt, with no interlayer. By our own rule, the channel's 8 cut bonds go to the film's anions. 16 networks were annealed by switching bonds under a model of springs. The learned potential PET-MAD relaxed 12 of low energy, of which 12 kept their bonds. r²SCAN in our DFT code (PAW, 500 eV) relaxed the lowest 3 of those to 0.04 eV/Å. The runs that made it aren't among those below.", "relaxation": "r²SCAN+rVV10 in our DFT code relaxed that cell again, to 0.01 eV/Å, on r²SCAN's lattice, at which it leaves the channel in slight tension (about 0.6% in Ge), with no spin and with only its lowest 3 Å held. No atom moved more than 0.67 Å. It wasn't searched for unstable modes.", "warnings": ["The channel is only about 2 to 3 nm thick, so it is a quantum well and not a wafer's inversion layer. The inverse capacitance includes the carriers' depth in it, and so depends on its thickness, on their sign and density, and on whether the interface holds them. In many such cells they spread through the whole well.", "The k-mesh is too coarse to resolve the subbands away from Γ, or any other valleys, and there is no spin–orbit coupling. Neither effect was tested.", "So small a cell of a glass gives only rough values."], "definitions": "The permittivity is along the film's normal. For a film of thickness t, 1/C per area is t/(ε ε₀) plus this one interface's inverse capacitance, and a capacitor's other interface adds its own. t counts from an arbitrary plane between the two sides, at the height 27.04 Å in the structure below, and each Å by which that plane is moved into the film adds 11.29/ε m²/F. A negative value only means that the film acts thinner than t. The added oxide thickness is the same quantity in Å of SiO₂. The channel's quantum capacitance is left out, and is a further term in series, which can be far larger.", "with_relaxed_ions": {"method": "r²SCAN+rVV10, on 4×4 k-points with 0.026 eV of Fermi–Dirac smearing. A charged sheet over the film draws in 3×10¹² holes per cm², and the values come from a straight line through the potential's change in the film. The ions relax in its field, at 0 K, with the film free along its normal and in shear but clamped in its plane. Constant forces cancel those that the first relaxation left.", "program": "Our DFT code (PAW, 500 eV)", "known_error": "The inverse capacitance depends on the model by several m²/F. Two of CaF₂ on Si(111), with 20 and 30 Å of Si, differ by 3.2. Four of SiO₂ on Si(001), with different bonding, were nearly 5 apart in a trial, which missed our bar of 2.9. The permittivity's error is unknown here. In thicker, unstrained crystalline films on metals it was a median of 4% from measurements, but four of five above 30 were 18 to 110% too high.", "warnings": ["Some of these results are doubtful; see the notes after them."], "why_null": "The film is too thin or uneven for one permittivity, which varies by 18% in its middle. The inverse capacitance's own estimated error is 4.9 m²/F.", "errors_from_the_lines_bend_and_any_leak_alone": {"permittivity": 0.6, "inverse_capacitance_m2_per_F": 5.0}, "static_permittivity": null, "inverse_interface_capacitance_m2_per_F": null, "added_oxide_thickness_A": null, "notes_on_the_results": {"warnings": ["The gate stack's results may be inaccurate because the permittivity varies by 17.7% near the middle of the film. Use a thicker film of one material."]}}, "with_frozen_ions": {"method": "r²SCAN+rVV10, on 4×4 k-points with 0.026 eV of Fermi–Dirac smearing. A charged sheet over the film draws in 3×10¹² holes per cm², and the values come from a straight line through the potential's change in the film. The ions are frozen.", "program": "Our DFT code (PAW, 500 eV)", "known_error": "The inverse capacitance depends on the model by several m²/F. Two of CaF₂ on Si(111), with 20 and 30 Å of Si, differ by 3.2. Four of SiO₂ on Si(001), with different bonding, were nearly 5 apart in a trial, which missed our bar of 2.9. The permittivity's error is unknown here. In thicker, unstrained crystalline films on metals it was 5% too high on average.", "warnings": ["Some of these results are doubtful; see the notes after them."], "why_null": "The film is too thin or uneven for one permittivity, which varies by 11% in its middle. The inverse capacitance's own estimated error is 5.1 m²/F.", "errors_from_the_lines_bend_and_any_leak_alone": {"permittivity": 0.2, "inverse_capacitance_m2_per_F": 5.0}, "electronic_permittivity": null, "inverse_interface_capacitance_m2_per_F": null, "added_oxide_thickness_A": null, "notes_on_the_results": {"warnings": ["The gate stack's results may be inaccurate because the permittivity varies by 11.1% near the middle of the film. Use a thicker film of one material."]}}, "structure": {"about": "As relaxed above.", "cell_in_the_plane_A": [[7.853, 0.0], [0.0, 7.853]], "symbols": "Ge Si Ge Si Si Ge Ge Si Ge Si Si Ge Ge Si Ge Si Ge Si Ge Si Si Ge Ge Si Ge Si Si Ge Ge Si Ge Si Ge Si Ge Si Si Ge Ge Si Ge Si Si Ge Ge Si Ge Si Ge Si Ge Si Si Ge Ge Si Ge Si Si Ge H H H H H H H H Si Si Si Si Si Si Si Si Si Si Si Si Si Si Si Si Si Si Si Si O O O O O O O O O O O O O O O O O O O O O O O O O O O O O O O O O O O O O O O O O O H H H H", "positions_A": "0.27 3.86 26.69; 7.55 7.79 26.82; 4.29 0.01 26.65; 3.50 3.89 26.69; 7.80 5.89 25.43; 0.05 1.83 25.41; 3.93 5.82 25.37; 3.89 1.99 25.35; 1.91 5.95 24.02; 1.97 1.87 23.99; 5.90 5.81 24.02; 5.89 2.01 24.02; 1.98 3.90 22.68; 1.91 7.85 22.58; 5.90 7.82 22.67; 5.88 3.93 22.60; 7.85 3.93 21.25; 7.83 7.82 21.24; 3.91 -0.01 21.26; 3.93 3.89 21.26; 7.82 5.89 19.86; 0.01 1.93 19.87; 3.95 5.85 19.87; 3.90 1.96 19.88; 1.94 5.90 18.49; 1.98 1.93 18.49; 5.90 5.85 18.49; 5.85 1.98 18.49; 1.98 3.89 17.12; 1.94 0.01 17.11; 5.90 7.82 17.12; 5.86 3.93 17.10; 7.83 3.94 15.73; 0.01 7.82 15.73; 3.90 0.01 15.73; 3.94 3.90 15.73; 7.83 5.90 14.35; 0.02 1.93 14.35; 3.94 5.86 14.35; 3.90 1.97 14.35; 1.94 5.91 12.97; 1.98 1.94 12.97; 5.91 5.86 12.97; 5.86 1.98 12.97; 1.98 3.90 11.59; 1.94 0.01 11.59; 5.91 7.83 11.59; 5.87 3.94 11.59; 7.83 3.94 10.21; 0.02 7.83 10.21; 3.90 0.01 10.21; 3.94 3.91 10.21; 7.84 5.91 8.83; 0.02 1.94 8.82; 3.95 5.86 8.82; 3.91 1.98 8.83; 1.94 5.91 7.47; 1.98 1.94 7.47; 5.91 5.87 7.47; 5.87 1.99 7.47; 1.97 4.72 6.50; 1.94 7.11 6.50; 1.99 3.07 6.56; 1.96 0.82 6.56; 5.91 7.00 6.56; 5.89 4.74 6.56; 5.89 0.79 6.50; 5.87 3.18 6.50; 0.13 3.59 42.74; 1.28 2.19 30.92; 0.33 5.07 35.15; 5.56 5.09 33.65; 3.35 0.71 34.73; 6.11 1.21 30.58; 1.57 5.23 30.80; 5.16 7.58 39.98; 2.80 6.01 33.58; 3.35 1.45 41.61; 3.30 7.72 37.64; 1.29 5.27 38.09; 6.35 6.02 30.91; 2.06 7.71 29.01; 7.15 2.22 40.26; 5.76 2.00 33.40; 0.84 2.14 33.97; 7.01 5.10 40.37; 5.75 3.67 28.92; 2.08 2.44 39.00; 7.69 2.29 41.79; 6.18 7.48 30.20; 7.21 3.75 28.22; 0.41 5.09 36.75; 5.65 6.07 32.36; 1.48 6.02 34.53; 3.25 7.56 33.47; 2.47 5.41 32.12; 4.04 5.18 34.22; 2.10 6.21 29.64; 1.65 3.67 30.35; 0.05 5.67 31.14; 1.56 2.19 32.51; 2.73 1.34 38.03; 5.41 2.18 29.48; 4.57 4.00 27.88; 2.24 6.56 37.96; 5.89 3.59 33.17; 2.84 2.45 40.43; 0.53 2.04 39.23; 3.91 0.06 40.96; 5.67 4.83 30.05; 7.22 1.45 33.88; 4.66 7.42 38.46; 6.69 5.54 34.73; 3.39 0.07 28.15; 6.18 0.97 40.07; 0.70 7.83 28.10; 7.57 1.86 30.73; 0.62 3.61 34.56; 5.99 0.01 27.28; 5.85 6.21 40.45; 7.67 4.93 41.85; 2.07 1.01 30.15; 6.41 3.64 39.95; 1.90 1.41 34.94; 1.98 3.91 27.26; 5.35 1.32 32.00; 2.16 3.92 38.35; 3.67 7.73 36.08; 0.29 5.55 39.32; 4.58 1.72 34.47; 2.24 1.07 42.50; 7.09 3.55 43.91; 4.44 2.15 42.33; 1.55 3.61 43.14"}, "run_times": ["r²SCAN+rVV10 relaxation of the stack in our DFT code (134 atoms): 651 s on 16 vCPUs (AMD EPYC).", "r²SCAN+rVV10 gating of the stack with frozen ions in our DFT code (134 atoms): 734 s on 16 vCPUs (AMD EPYC).", "r²SCAN+rVV10 gating of the stack with relaxed ions in our DFT code (134 atoms): 1,558 s on 32 vCPUs (AMD EPYC)."]}